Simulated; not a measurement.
{"material": "Fm-3m CaF₂(110) on Cmm2 V₂MoO₈(010)", "family": "junctions of semiconductors and insulators", "design": {"substrate": "V2MoO8", "film": "CaF2", "fit": 1}, "method": "One abrupt interface between two stoichiometric slabs in vacuum, at 0 K, with the film strained to the substrate. Indices are on the axes of each space group's standard setting. Each crystal was relaxed beforehand in r²SCAN+rVV10 in VASP. The learned potential PET-MAD ranked its faces and endings, and with D3 chose the arrangement, and but for magnetic metals and some other magnets set the film's thinning and inner displacements and each slab's far face, which DFT holds as they are. r²SCAN+rVV10 in our DFT code (PAW, 480 eV, dipole correction) relaxed up to 6 Å on each side of the interface, and the same atoms of each slab alone, for up to three pairs of endings. The values are those of the pair with the highest work of separation less the cost of its two cuts, which is the potential's less what the bare slabs gain in DFT. Band edges are those of the unstrained bulk crystals in HSE06, plus any spin–orbit shift from r²SCAN in VASP, lined up by the atoms' potentials in each slab's middle, and followed to the interface along any field there.", "check_against_measurements": {"summary": "The valence offsets were compared with published measurements on 103 pairs, whatever face was measured, and the conduction offsets on 40, many of them derived from measured gaps. They were 0.91 and 0.93 eV off (root mean square). Half of the valence offsets were within 0.38 eV, but 19 missed by over 1 eV, and the worst by 3.9 eV. Sorted afterwards, those with a face that is said to be made neutral by a partly filled plane, or with a warning of a field, did no better than predicting no change, and those with a gap of over 6 eV were about 1.2 eV off. The work and the dipole are unchecked. About a fifth of the library was added after this comparison: most of its magnets, ordered alloys and semimetals, every crystal of over 24 atoms, and those with Pr, Nd or a noble gas.", "properties": {"valence offset": {"bar": "missed, with a mean error in a change of 0.92 eV, against a bar of 0.35 and 1.76 for predicting no change", "least_change_taken_as_resolved": "0.95 eV"}, "conduction offset": {"bar": "missed, with a mean error in a change of 0.70 eV, against a bar of 0.35 and 1.42 for predicting no change", "least_change_taken_as_resolved": "0.95 eV"}}}, "known_limit": "Our DFT code often warns that a k-mesh, which is shifted off Γ, lacks the crystal's symmetry. For 107 bulk crystals with that warning, the HSE06 gaps were within 0.1 eV of VASP's. Its effect on the slabs is untested.", "warnings": ["Nothing tests how far the two crystals would react in time, or whether this interface could be grown. Other faces, endings or oxygen contents can give very different values."], "caution": "Some of these results are doubtful; see the notes after them.", "substrate": {"formula": "V2MoO8", "space_group": "Cmm2", "lattice_lengths_A": [3.654, 19.198, 3.999], "face": "(010)", "cells_in_the_ending": 1, "outer_planes_before_relaxing": "O, VO at 0.4 Å, O at 2.1 Å", "on_the_relaxed_bare_face": "each element's outermost atom lies at a depth of 0.0 Å for O, 0.4 Å for V and 4.0 Å for Mo", "hse06_gap_eV": 1.95, "r2scan_rvv10_gap_without_spin_orbit_coupling_eV": 1.01, "spin_orbit_coupling_included": true, "bare_ionisation_energy_eV": 8.06, "bare_electron_affinity_eV": 6.12}, "film": {"formula": "CaF2", "space_group": "Fm-3m", "lattice_lengths_A": [5.427, 5.427, 5.427], "face": "(110)", "cells_in_the_ending": 1, "outer_planes_before_relaxing": "CaF₂, CaF₂ at 1.9 Å", "on_the_relaxed_bare_face": "each element's outermost atom lies at a depth of 0.0 Å for F and 0.2 Å for Ca", "note": "The lattice lengths are the unstrained crystal's, and the bare levels the strained film's.", "hse06_gap_eV": 9.49, "r2scan_rvv10_gap_without_spin_orbit_coupling_eV": 7.94, "spin_orbit_coupling_included": false, "bare_ionisation_energy_eV": 8.71, "bare_electron_affinity_eV": -0.79}, "fit": "2 cells of CaF₂(110) on 3 of V₂MoO₈(010), with [1-10] along [001], in 43.8 Å² and 159 atoms; the film is strained by +4.2% and +1.0% in the plane and −2.5% along its normal", "values": {"valence_offset_eV": -2.14, "conduction_offset_eV": 5.4, "work_of_separation_J_per_m2": 1.11, "shortest_distance_across_A": 1.98, "interface_dipole_eV": -1.5, "alignment": "straddling (type I), with the lower conduction edge in V₂MoO₈ and the higher valence edge in V₂MoO₈"}, "standard_errors": {}, "definitions": {"valence_offset_eV": "The film's valence edge less the substrate's.", "conduction_offset_eV": "The film's conduction edge less the substrate's.", "work_of_separation_J_per_m2": "The energy to part the interface into two relaxed slabs, with the film still strained.", "shortest_distance_across_A": "The shortest distance between an atom of the substrate and one of the film.", "interface_dipole_eV": "How far joining raises the film's levels against the substrate's, from where a common vacuum level puts them."}, "search": ["the learned potential PET-MAD, with D3's dispersion, relaxed 32 placings, and has a work of separation of 1.02 J/m² for this one", "V₂MoO₈ ends, before relaxing and in one cell of its face, in O, VO at 0.4 Å, O at 2.1 Å", "CaF₂ ends, before relaxing and in one cell of its face, in CaF₂, CaF₂ at 1.9 Å"], "other_endings": [], "bonding": "shortest distance across 1.98 Å (F–V, the film's atom first); contacts within 1.17 times their covalent radii and 0.7 Å of both atoms' shortest: F–V 6.8 per nm² at 1.98–2.15 Å, Ca–O 11.4 per nm² at 2.37–2.59 Å", "structure": {"cell_A": [[0.0, 3.999, 0.0], [-10.963, 0.0, 0.0], [0.0, 0.0, 60.48]], "symbols": "O V O O Mo O O O O V O O V O O Mo O O O O V O O V O O Mo O O O O V O O V O O Mo O O O O V O O V O O Mo O O O O V O O V O O Mo O O O O V O O V O O Mo O O O O V O O V O O Mo O O O O V O O V O O Mo O O O O V O Ca F F Ca F F Ca F F Ca F F Ca F F Ca F F Ca F F Ca F F Ca F F Ca F F Ca F F Ca F F Ca F F Ca F F Ca F F Ca F F Ca F F Ca F F Ca F F Ca F F", "substrate_atoms": 99, "positions_from_the_learned_potential_A": [[-5.6, 3.45, 7.33], [-3.59, 3.78, 7.73], [-7.37, 1.37, 7.5], [-7.31, 3.6, 9.47], [-7.44, 3.91, 11.34], [-7.39, 1.61, 11.34], [-5.54, 3.53, 11.35], [-3.65, 3.6, 13.2], [-7.31, 1.58, 14.93], [-7.31, 3.97, 14.94], [-5.48, 3.65, 15.34], [-7.31, 3.65, 16.92], [-5.48, 3.97, 17.32], [-5.48, 1.58, 17.33], [-5.48, 3.6, 19.05], [-5.48, 3.9, 20.93], [-5.48, 1.6, 20.93], [-7.31, 3.53, 20.93], [-5.48, 3.6, 22.8], [-5.48, 1.58, 24.53], [-5.48, 3.97, 24.54], [-7.31, 3.65, 24.94], [-5.48, 3.65, 26.52], [-3.65, 3.97, 26.92], [-7.31, 1.58, 26.93], [-7.31, 3.6, 28.65], [-7.44, 3.9, 30.52], [-7.4, 1.6, 30.53], [-5.53, 3.5, 30.43], [-3.77, 3.68, 32.43], [-7.15, 1.42, 34.27], [-7.09, 3.81, 34.11], [-5.44, 3.44, 34.58], [-1.95, 3.45, 7.33], [-10.89, 3.78, 7.73], [-3.72, 1.37, 7.5], [-3.66, 3.6, 9.47], [-3.78, 3.91, 11.34], [-3.74, 1.61, 11.34], [-1.88, 3.53, 11.35], [-0.0, 3.6, 13.2], [-3.65, 1.58, 14.93], [-3.65, 3.97, 14.94], [-1.83, 3.65, 15.34], [-3.65, 3.65, 16.92], [-1.83, 3.97, 17.32], [-1.83, 1.58, 17.33], [-1.83, 3.6, 19.05], [-1.83, 3.9, 20.93], [-1.83, 1.6, 20.93], [-3.65, 3.53, 20.93], [-1.83, 3.6, 22.8], [-1.83, 1.58, 24.53], [-1.83, 3.97, 24.54], [-3.65, 3.65, 24.94], [-1.83, 3.65, 26.52], [-0.0, 3.97, 26.92], [-3.65, 1.58, 26.93], [-3.65, 3.6, 28.65], [-3.81, 3.92, 30.52], [-3.76, 1.62, 30.53], [-1.92, 3.53, 30.51], [-0.06, 3.58, 32.32], [-3.54, 1.4, 34.51], [-3.47, 3.79, 34.15], [-1.8, 3.45, 34.19], [-9.26, 3.45, 7.33], [-7.24, 3.78, 7.73], [-0.07, 1.37, 7.5], [-0.0, 3.6, 9.47], [-0.13, 3.91, 11.34], [-0.09, 1.61, 11.34], [-9.19, 3.53, 11.35], [-7.31, 3.6, 13.2], [-10.96, 1.58, 14.93], [-10.96, 3.97, 14.94], [-9.14, 3.65, 15.34], [-10.96, 3.65, 16.92], [-9.14, 3.97, 17.32], [-9.14, 1.58, 17.33], [-9.14, 3.6, 19.05], [-9.14, 3.9, 20.93], [-9.14, 1.6, 20.93], [-10.96, 3.53, 20.93], [-9.14, 3.6, 22.8], [-9.14, 1.58, 24.53], [-9.14, 3.97, 24.54], [-10.96, 3.65, 24.94], [-9.14, 3.65, 26.52], [-7.31, 3.97, 26.92], [-10.96, 1.58, 26.93], [-10.96, 3.6, 28.65], [-0.17, 3.91, 30.51], [-0.1, 1.61, 30.48], [-9.18, 3.54, 30.57], [-7.1, 3.58, 32.37], [-10.85, 1.45, 34.24], [-10.7, 3.82, 34.05], [-9.08, 3.52, 34.02], [-3.59, 3.63, 52.97], [-2.31, 1.63, 53.15], [-4.86, 1.63, 53.15], [-6.33, 1.63, 51.35], [-4.99, 3.63, 51.24], [-2.19, 3.63, 51.24], [-3.59, 3.63, 49.37], [-2.23, 1.63, 49.41], [-4.94, 1.63, 49.41], [-6.33, 1.63, 47.53], [-4.98, 3.63, 47.53], [-2.19, 3.63, 47.53], [-3.59, 3.63, 45.66], [-2.24, 1.63, 45.66], [-4.94, 1.63, 45.66], [-6.33, 1.63, 43.79], [-4.98, 3.63, 43.79], [-2.19, 3.63, 43.79], [-3.59, 3.63, 41.92], [-2.24, 1.63, 41.92], [-4.94, 1.63, 41.92], [-6.38, 1.64, 40.05], [-5.09, 3.66, 40.2], [-2.14, 3.62, 40.09], [-3.66, 3.69, 38.42], [-2.18, 1.59, 38.15], [-4.74, 1.71, 38.47], [-6.04, 1.77, 36.46], [-5.58, 3.75, 37.27], [-3.02, 3.49, 36.28], [-9.07, 3.63, 52.97], [-7.79, 1.63, 53.15], [-10.34, 1.63, 53.15], [-0.85, 1.63, 51.35], [-10.47, 3.63, 51.24], [-7.67, 3.63, 51.24], [-9.07, 3.63, 49.37], [-7.71, 1.63, 49.41], [-10.42, 1.63, 49.41], [-0.85, 1.63, 47.53], [-10.46, 3.63, 47.53], [-7.68, 3.63, 47.53], [-9.07, 3.63, 45.66], [-7.72, 1.63, 45.66], [-10.42, 1.63, 45.66], [-0.85, 1.63, 43.79], [-10.46, 3.63, 43.79], [-7.68, 3.63, 43.79], [-9.07, 3.63, 41.92], [-7.72, 1.63, 41.92], [-10.42, 1.63, 41.92], [-0.78, 1.62, 39.99], [-10.43, 3.62, 39.93], [-7.77, 3.63, 39.95], [-9.08, 3.61, 37.99], [-7.71, 1.62, 38.04], [-10.43, 1.6, 37.93], [-1.45, 1.65, 36.05], [-0.04, 3.55, 36.02], [-7.68, 3.47, 35.98]], "relaxed_positions_A": [[-5.6, 3.45, 7.33], [-3.59, 3.78, 7.73], [-7.37, 1.37, 7.5], [-7.31, 3.6, 9.47], [-7.44, 3.91, 11.34], [-7.39, 1.61, 11.34], [-5.54, 3.53, 11.35], [-3.65, 3.6, 13.2], [-7.31, 1.58, 14.93], [-7.31, 3.97, 14.94], [-5.48, 3.65, 15.34], [-7.31, 3.65, 16.92], [-5.48, 3.97, 17.32], [-5.48, 1.58, 17.33], [-5.48, 3.6, 19.05], [-5.48, 3.9, 20.93], [-5.48, 1.6, 20.93], [-7.31, 3.53, 20.93], [-5.48, 3.6, 22.8], [-5.48, 1.58, 24.53], [-5.48, 3.97, 24.54], [-7.31, 3.65, 24.94], [-5.48, 3.65, 26.52], [-3.65, 3.97, 26.92], [-7.31, 1.58, 26.93], [-7.31, 3.6, 28.65], [-7.48, 3.88, 30.52], [-7.44, 1.58, 30.54], [-5.55, 3.49, 30.42], [-3.77, 3.66, 32.44], [-7.14, 1.42, 34.28], [-7.08, 3.8, 34.11], [-5.44, 3.43, 34.6], [-1.95, 3.45, 7.33], [-10.89, 3.78, 7.73], [-3.72, 1.37, 7.5], [-3.66, 3.6, 9.47], [-3.78, 3.91, 11.34], [-3.74, 1.61, 11.34], [-1.88, 3.53, 11.35], [0.0, 3.6, 13.2], [-3.65, 1.58, 14.93], [-3.65, 3.97, 14.94], [-1.83, 3.65, 15.34], [-3.65, 3.65, 16.92], [-1.83, 3.97, 17.32], [-1.83, 1.58, 17.33], [-1.83, 3.6, 19.05], [-1.83, 3.9, 20.93], [-1.83, 1.6, 20.93], [-3.65, 3.53, 20.93], [-1.83, 3.6, 22.8], [-1.83, 1.58, 24.53], [-1.83, 3.97, 24.54], [-3.65, 3.65, 24.94], [-1.83, 3.65, 26.52], [0.0, 3.97, 26.92], [-3.65, 1.58, 26.93], [-3.65, 3.6, 28.65], [-3.84, 3.9, 30.52], [-3.79, 1.6, 30.55], [-1.95, 3.5, 30.5], [-0.07, 3.59, 32.32], [-3.55, 1.39, 34.51], [-3.48, 3.78, 34.16], [-1.81, 3.45, 34.21], [-9.26, 3.45, 7.33], [-7.24, 3.78, 7.73], [-0.07, 1.37, 7.5], [-0.0, 3.6, 9.47], [-0.13, 3.91, 11.34], [-0.09, 1.61, 11.34], [-9.19, 3.53, 11.35], [-7.31, 3.6, 13.2], [-10.96, 1.58, 14.93], [-10.96, 3.97, 14.94], [-9.14, 3.65, 15.34], [-10.96, 3.65, 16.92], [-9.14, 3.97, 17.32], [-9.14, 1.58, 17.33], [-9.14, 3.6, 19.05], [-9.14, 3.9, 20.93], [-9.14, 1.6, 20.93], [-10.96, 3.53, 20.93], [-9.14, 3.6, 22.8], [-9.14, 1.58, 24.53], [-9.14, 3.97, 24.54], [-10.96, 3.65, 24.94], [-9.14, 3.65, 26.52], [-7.31, 3.97, 26.92], [-10.96, 1.58, 26.93], [-10.96, 3.6, 28.65], [-0.2, 3.89, 30.51], [-0.14, 1.59, 30.5], [-9.21, 3.52, 30.56], [-7.1, 3.57, 32.37], [-10.86, 1.46, 34.25], [-10.7, 3.82, 34.06], [-9.09, 3.52, 34.02], [-3.57, 3.62, 52.95], [-2.3, 1.62, 53.12], [-4.85, 1.62, 53.13], [-6.31, 1.62, 51.33], [-4.98, 3.62, 51.22], [-2.17, 3.62, 51.22], [-3.57, 3.63, 49.34], [-2.22, 1.62, 49.39], [-4.92, 1.62, 49.39], [-6.31, 1.63, 47.5], [-4.97, 3.63, 47.5], [-2.18, 3.63, 47.5], [-3.57, 3.63, 45.63], [-2.22, 1.63, 45.63], [-4.92, 1.63, 45.63], [-6.31, 1.63, 43.76], [-4.97, 3.63, 43.76], [-2.18, 3.63, 43.76], [-3.57, 3.63, 41.89], [-2.22, 1.63, 41.89], [-4.92, 1.63, 41.89], [-6.37, 1.64, 40.03], [-5.08, 3.66, 40.19], [-2.14, 3.61, 40.06], [-3.67, 3.7, 38.4], [-2.16, 1.56, 38.11], [-4.71, 1.71, 38.45], [-6.04, 1.78, 36.47], [-5.63, 3.76, 37.31], [-3.12, 3.43, 36.25], [-9.05, 3.62, 52.95], [-7.78, 1.62, 53.12], [-10.33, 1.62, 53.13], [-0.83, 1.62, 51.33], [-10.46, 3.62, 51.22], [-7.65, 3.62, 51.22], [-9.05, 3.63, 49.34], [-7.7, 1.62, 49.39], [-10.4, 1.62, 49.39], [-0.83, 1.63, 47.5], [-10.45, 3.63, 47.5], [-7.66, 3.63, 47.5], [-9.05, 3.63, 45.63], [-7.71, 1.63, 45.63], [-10.4, 1.63, 45.63], [-0.83, 1.63, 43.76], [-10.45, 3.63, 43.76], [-7.66, 3.63, 43.76], [-9.05, 3.63, 41.89], [-7.71, 1.63, 41.89], [-10.4, 1.63, 41.89], [-0.77, 1.61, 39.97], [-10.43, 3.61, 39.93], [-7.75, 3.63, 39.95], [-9.07, 3.61, 38.0], [-7.69, 1.63, 38.04], [-10.4, 1.61, 37.96], [-1.47, 1.67, 36.02], [-0.04, 3.55, 36.02], [-7.69, 3.45, 35.96]], "largest_force_eV_per_A": 0.065}, "notes_on_the_results": {"warnings": ["The joined cell has rearranged, moving an atom of F in CaF₂ by 1.2 Å, and another search could end elsewhere."]}, "run_times": ["structure search with the learned potential PET-MAD and D3 (159 atoms): 480 s on 16 vCPUs (AMD EPYC).", "r²SCAN+rVV10 potentials and edges of a bulk crystal in our DFT code, 2 runs (3 to 11 atoms): 9 to 14 s each on 16 vCPUs (Intel Xeon).", "HSE06 band edges of a bulk crystal in our DFT code, 2 runs (3 to 11 atoms): 5 to 19 s each on 16 vCPUs (Intel Xeon).", "r²SCAN+rVV10 relaxation of a slab in our DFT code, 3 runs (60 to 159 atoms): 118 to 346 s each on 16 vCPUs (AMD EPYC, Intel Xeon).", "r²SCAN+rVV10 single point of a slab in our DFT code, 3 runs (60 to 159 atoms): 27 to 171 s each on 16 vCPUs (Intel Xeon)."]}